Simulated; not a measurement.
{"material": "amorphous Si₆₄Sr₃₆ oxide", "family": "silicate, aluminate and oxynitride glasses", "design": {"Al": 0, "Mg": 0, "Sr": 36, "La": 0, "Y": 0, "Sc": 0, "Ta": 0, "Ti": 0, "nitrogen": 0}, "nominal_atomic_percent": {"Si": 24.24, "Sr": 13.64, "O": 62.12}, "method": "One small cell of this glass, which a learned potential quenched from the melt. r²SCAN in the DFT code relaxed the atoms without spin, in a cell whose volume the potential had set, and HSE06 was run on the result. A gap lies between a cell's highest filled and lowest empty levels at Γ, so tail and defect states count. The formation energy is from the elements' crystals and O₂ and N₂ molecules, with no correction. The quench is many orders of magnitude faster than any real melt's, and the glass has no hydrogen or pores, so a deposited film may be denser or lighter. This composition may crystallise or unmix when it is really melted.", "check_against_measurements": "None of these values has been checked against measurements.", "atoms_in_the_cell": {"O": 49, "Si": 19, "Sr": 11}, "shows_crystalline_order": false, "formation_energy_ev_per_atom": -3.099, "r2scan_gap_ev": 4.301, "hse06_gap_ev": 5.375, "relaxation": {"converged": true, "steps": 9, "energy_change_ev": -0.124, "largest_force_left_ev_per_angstrom": 0.035}, "structure_from_the_learned_potential": {"cubic_cell_side_angstrom": 10.6, "positions_angstrom": {"O": [[9.582, 8.532, 9.209], [7.381, 3.722, 7.322], [1.065, 7.1, 2.438], [3.894, 8.514, 4.408], [1.29, 9.559, 8.419], [3.718, 0.316, 8.604], [8.429, 0.823, 8.262], [7.4, 8.01, 3.512], [2.126, 6.493, 9.103], [7.116, 7.365, 0.781], [6.939, 5.541, 2.736], [10.283, 0.256, 10.154], [7.739, 6.858, 8.889], [10.561, 2.939, 6.257], [2.011, 3.651, 3.961], [1.9, 1.915, 7.84], [10.198, 2.649, 8.883], [5.231, 6.555, 9.594], [1.308, 4.434, 7.919], [10.143, 6.267, 7.953], [3.117, 6.008, 5.36], [2.786, 1.622, 2.425], [9.586, 5.386, 3.591], [7.348, 0.925, 2.032], [9.36, 10.544, 4.438], [4.99, 1.627, 1.065], [5.279, 3.421, 5.64], [9.964, 1.449, 2.262], [3.8, 8.132, 6.88], [1.459, 8.082, 5.466], [1.057, 8.762, 0.276], [7.638, 3.925, 4.715], [3.448, 1.61, 5.056], [4.347, 2.885, 8.582], [2.645, 2.018, 10.429], [5.551, 1.899, 3.615], [3.524, 3.969, 1.506], [0.491, 9.65, 2.676], [2.987, 8.909, 1.889], [5.904, 0.802, 6.074], [6.111, 5.807, 6.014], [5.232, 10.02, 2.641], [8.502, 2.103, 0.039], [5.067, 7.333, 2.454], [8.339, 3.483, 2.179], [6.129, 9.013, 9.383], [1.112, 1.054, 4.272], [8.647, 8.029, 6.629], [0.021, 5.109, 10.221]], "Si": [[1.371, 8.538, 1.848], [0.663, 2.942, 7.676], [8.195, 4.644, 3.345], [5.082, 1.845, 5.194], [0.271, 9.426, 9.604], [9.363, 1.34, 9.43], [4.274, 8.72, 2.842], [6.49, 7.512, 9.829], [3.2, 1.816, 8.884], [6.732, 7.154, 2.352], [5.756, 0.925, 2.333], [8.542, 1.956, 1.674], [2.321, 2.089, 3.915], [2.996, 7.606, 5.561], [9.037, 7.515, 8.081], [0.786, 5.677, 8.942], [3.504, 2.412, 1.166], [10.484, 0.384, 3.406], [6.663, 4.316, 6.031]], "Sr": [[8.333, 4.491, 9.432], [1.005, 4.82, 1.804], [4.08, 5.264, 7.9], [6.27, 8.242, 5.943], [8.502, 1.635, 5.978], [0.755, 5.186, 5.434], [4.423, 4.939, 3.61], [2.27, 10.347, 6.489], [6.06, 0.801, 8.718], [3.435, 8.529, 9.362], [9.727, 8.067, 4.333]]}}, "structure_relaxed_by_dft": {"cubic_cell_side_angstrom": 10.6, "positions_angstrom": {"O": [[9.545, 8.607, 9.144], [7.358, 3.754, 7.305], [1.107, 7.113, 2.504], [3.881, 8.427, 4.34], [1.331, 9.486, 8.465], [3.741, 0.312, 8.639], [8.465, 0.871, 8.265], [7.428, 7.993, 3.459], [2.13, 6.504, 9.122], [7.159, 7.33, 0.735], [6.931, 5.533, 2.707], [10.345, 0.269, 10.136], [7.754, 6.862, 8.821], [10.559, 2.895, 6.324], [2.043, 3.645, 3.967], [1.899, 1.927, 7.909], [10.211, 2.694, 8.962], [5.276, 6.524, 9.552], [1.279, 4.458, 7.933], [10.186, 6.355, 7.879], [3.052, 6.016, 5.404], [2.856, 1.597, 2.468], [9.577, 5.347, 3.555], [7.342, 0.873, 2.068], [9.397, 10.542, 4.463], [5.019, 1.644, 1.088], [5.257, 3.424, 5.633], [9.944, 1.43, 2.289], [3.796, 8.173, 6.84], [1.444, 8.144, 5.46], [0.946, 8.676, 0.306], [7.633, 3.933, 4.71], [3.452, 1.597, 5.096], [4.352, 2.887, 8.615], [2.675, 2.008, 10.472], [5.568, 1.856, 3.656], [3.523, 3.964, 1.529], [0.526, 9.662, 2.695], [2.988, 8.888, 1.823], [5.914, 0.824, 6.121], [6.071, 5.812, 5.935], [5.202, 10.012, 2.639], [8.491, 2.049, 0.061], [5.093, 7.346, 2.359], [8.283, 3.429, 2.201], [6.144, 9.011, 9.391], [1.111, 1.085, 4.277], [8.613, 8.062, 6.585], [10.551, 5.209, 10.195]], "Si": [[1.37, 8.533, 1.855], [0.662, 2.954, 7.738], [8.171, 4.631, 3.324], [5.081, 1.84, 5.228], [0.271, 9.407, 9.61], [9.395, 1.354, 9.443], [4.264, 8.693, 2.795], [6.518, 7.504, 9.785], [3.222, 1.805, 8.925], [6.757, 7.148, 2.299], [5.745, 0.91, 2.355], [8.52, 1.913, 1.693], [2.35, 2.082, 3.933], [2.957, 7.622, 5.562], [9.038, 7.556, 8.03], [0.767, 5.739, 8.919], [3.525, 2.41, 1.198], [10.506, 0.378, 3.423], [6.639, 4.332, 6.006]], "Sr": [[8.285, 4.521, 9.426], [1.039, 4.889, 1.709], [4.039, 5.249, 7.92], [6.25, 8.22, 5.876], [8.485, 1.64, 5.985], [0.726, 5.117, 5.424], [4.381, 4.984, 3.638], [2.228, 10.355, 6.544], [6.082, 0.776, 8.732], [3.484, 8.519, 9.36], [9.745, 8.069, 4.331]]}}, "run_times": ["a learned potential's quench at 7 K/ps in LAMMPS, 4 melts to a run, 4 runs (399 to 401 atoms): 2,567 to 3,447 s each on 4 vCPUs (AMD EPYC).", "a learned potential's quench of 6 small cells in LAMMPS (79 atoms): 168 s on 4 vCPUs (AMD EPYC).", "r²SCAN relaxation, 6 runs (79 to 82 atoms): 28 to 60 s each on 16 vCPUs (AMD EPYC, Intel Xeon).", "r²SCAN single point, 6 runs (79 to 82 atoms): 6 to 22 s each on 16 vCPUs (AMD EPYC, Intel Xeon).", "HSE06 single point, 6 runs (79 to 82 atoms): 13 to 33 s each on 16 vCPUs (AMD EPYC, Intel Xeon)."]}